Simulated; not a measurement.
{"material": "I4/mcm Hf₂Si(101) on P6₃/mmc SrCuAs(10-10)", "family": "metals on semiconductors and insulators", "design": {"substrate": "SrCuAs", "film": "Hf2Si", "fit": 1}, "method": "One abrupt interface between two stoichiometric slabs in vacuum, at 0 K, with the film strained to the substrate. Indices are on the axes of each space group's standard setting. Each crystal was relaxed beforehand in r²SCAN+rVV10 in VASP. The learned potential PET-MAD ranked its faces and endings, and with D3 chose the arrangement, and but for magnetic metals and some other magnets set the film's thinning and inner displacements and each slab's far face, which DFT holds as they are. r²SCAN+rVV10 in our DFT code (PAW, 480 eV, dipole correction) relaxed up to 6 Å on each side of the interface, and the same atoms of each slab alone, for up to three pairs of endings. The values are those of the pair with the highest work of separation less the cost of its two cuts, which is the potential's less what the bare slabs gain in DFT. Band edges are those of the unstrained bulk crystals in HSE06, plus any spin–orbit shift from r²SCAN in VASP, lined up by the atoms' potentials in each slab's middle, and followed to the interface along any field there.", "check_against_measurements": {"summary": "The barriers were compared with published measurements on 249 pairs, whatever face was measured and with a pair's two barriers related by its measured gap, and were 0.45 eV off for electrons and 0.53 for holes (root mean square), with the largest misses on wide gaps. Their differences between two substrates under one metal beat predicting none, though for electrons only narrowly without the gaps of over 5 eV, but those between two metals on one substrate didn't: they were 0.44 eV off against 0.38, though 70% of those measured at 0.2 eV or more had the right sign. The works were compared with those of 62 pairs, mostly from liquid drops on ceramics or glass and then raised by 28% (the median by which the solid metals' calculated surface energies exceed their liquids' measured surface tensions), and were 0.76 J/m² too high on average, most of all on nitrides, SiC and diamond, and their differences were worse than predicting none (1.04 against 0.54 J/m²). The dipole is unchecked. Where two metals' barriers were calculated to differ by 0.65 eV or more, the measured difference was typically a third of that, so a ranking of metals is the calculation's, and may not hold in real contacts. The 25 electron barriers that were calculated at 0.6 eV or less, with 1.5 eV or more for holes, were 0.5 eV too low on average. About a fifth of the library was added after this comparison: most of its magnets, ordered alloys and semimetals, every crystal of over 24 atoms, and those with Pr, Nd or a noble gas. Eleven electron barriers with those metals, seven of them Cr's, were then 0.77 eV off, or 0.43 without Cr on BN, which was 2.2 eV too low. Three more were stopped unfinished.", "properties": {"electron barrier": {"bar": "missed, with an error in a change of substrate of 0.63 eV, against a bar of 0.40 and 1.31 for predicting no change", "least_change_taken_as_resolved": "0.65 eV"}, "hole barrier": {"bar": "missed, with an error in a change of substrate of 0.80 eV, against a bar of 0.40 and 1.71 for predicting no change", "least_change_taken_as_resolved": "0.8 eV"}}, "failed": {"a barrier's change between two metals on one substrate": "an error of 0.44 eV, against a bar of 0.40 and 0.38 for predicting no change", "work of separation": "an error in a change of 1.04 J/m², against a bar of 0.45 and 0.54 for predicting no change"}}, "known_limit": "Against measurements of liquid metals on crystals with a gap, this method's works of separation did worse than predicting no change. They are those of ideal, clean faces, and can be many times the measured ones, above all on diamond, SiC and nitrides.", "warnings": ["Nothing tests how far the two crystals would react in time, or whether this interface could be grown. Other faces, endings or oxygen contents can give very different values."], "caution": "Some of these results are doubtful; see the notes after them.", "substrate": {"formula": "SrCuAs", "space_group": "P6_3/mmc", "lattice_lengths_A": [4.242, 4.242, 8.512], "face": "(10-10)", "cells_in_the_ending": 1, "outer_planes_before_relaxing": "Cu, As at 1.2 Å, Sr₂ at 2.4 Å", "on_the_relaxed_bare_face": "each element's outermost atom lies at a depth of 0.0 Å for Cu, 0.8 Å for As and 2.1 Å for Sr", "hse06_gap_eV": 0.52, "r2scan_rvv10_gap_without_spin_orbit_coupling_eV": 0.11, "spin_orbit_coupling_included": true, "bare_ionisation_energy_eV": 3.52, "bare_electron_affinity_eV": 2.99}, "film": {"formula": "Hf2Si", "space_group": "I4/mcm", "lattice_lengths_A": [6.538, 6.538, 5.157], "face": "(101)", "cells_in_the_ending": 1, "outer_planes_before_relaxing": "Hf, Si at 0.4 Å, Hf at 0.8 Å, Hf at 2.0 Å", "on_the_relaxed_bare_face": "each element's outermost atom lies at a depth of 0.0 Å for Hf and 0.1 Å for Si", "note": "The lattice lengths are the unstrained crystal's, and the bare levels the strained film's.", "bare_work_function_eV": 3.5}, "fit": "4 cells of Hf₂Si(101) on 3 of SrCuAs(10-10), with [10-1] along [0001], in 108.3 Å² and 180 atoms; the film is strained by +2.2% and −2.7% in the plane and +0.5% along its normal", "values": {"electron_barrier_eV": 0.58, "hole_barrier_eV": -0.06, "work_of_separation_J_per_m2": 1.97, "shortest_distance_across_A": 2.35, "interface_dipole_eV": -0.08}, "standard_errors": {"electron_barrier_eV": 0.2, "hole_barrier_eV": 0.2, "interface_dipole_eV": 0.2}, "definitions": {"electron_barrier_eV": "The substrate's conduction edge less the Fermi level.", "hole_barrier_eV": "The Fermi level less the substrate's valence edge.", "work_of_separation_J_per_m2": "The energy to part the interface into two relaxed slabs, with the film still strained.", "shortest_distance_across_A": "The shortest distance between an atom of the substrate and one of the film.", "interface_dipole_eV": "How far joining raises the film's levels against the substrate's, from where a common vacuum level puts them.", "standard_errors": "Rough allowances for tied endings, a field in a slab, charge in r²SCAN's bands or a semimetal's gap on the k-mesh. They aren't statistical, and leave out the method's own error."}, "search": ["the learned potential PET-MAD, with D3's dispersion, relaxed 32 placings, and has a work of separation of 2.10 J/m² for this one", "SrCuAs ends, before relaxing and in one cell of its face, in Cu, As at 1.2 Å, Sr₂ at 2.4 Å", "Hf₂Si ends, before relaxing and in one cell of its face, in Hf, Si at 0.4 Å, Hf at 0.8 Å, Hf at 2.0 Å"], "other_endings": [], "bonding": "shortest distance across 2.35 Å (Si–Cu, the film's atom first); contacts within 1.17 times their covalent radii and 0.7 Å of both atoms' shortest: Si–Cu 2.8 per nm² at 2.35–2.38 Å, Hf–As 4.6 per nm² at 2.54–3.14 Å, Hf–Cu 10.2 per nm² at 2.54–3.05 Å, Si–Sr 1.8 per nm² at 3.37–3.46 Å", "structure": {"cell_A": [[0.0, 8.512, 0.0], [-12.726, 0.0, 0.0], [0.0, 0.0, 48.0]], "symbols": "Cu As Sr Sr Cu As Cu As Sr Sr Cu As Cu As Sr Sr Cu As Cu As Sr Sr Cu As Cu As Sr Sr Cu As Cu As Sr Sr As Cu Cu As Sr Sr Cu As Cu As Sr Sr Cu As Cu As Sr Sr Cu As Cu As Sr Sr Cu As Cu As Sr Sr Cu As Cu As Sr Sr As Cu Cu As Sr Sr Cu As Cu As Sr Sr Cu As Cu As Sr Sr Cu As Cu As Sr Sr Cu As Cu As Sr Sr Cu As Cu As Sr Sr As Cu Hf Si Hf Hf Si Hf Hf Si Hf Hf Si Hf Hf Si Hf Hf Si Hf Hf Si Hf Hf Si Hf Hf Si Hf Hf Si Hf Hf Si Hf Hf Si Hf Hf Si Hf Hf Si Hf Hf Si Hf Hf Si Hf Hf Si Hf Hf Si Hf Hf Si Hf Hf Si Hf Hf Si Hf Hf Si Hf Hf Si Hf Hf Si Hf", "substrate_atoms": 108, "positions_from_the_learned_potential_A": [[-6.36, 6.38, 6.84], [-8.48, 6.38, 7.67], [-6.36, 0.02, 8.94], [-6.36, 4.23, 8.94], [-4.24, 6.38, 10.11], [-4.24, 2.13, 10.07], [-6.36, 2.13, 11.34], [-6.36, 6.38, 11.32], [-8.48, 0.0, 12.55], [-8.48, 4.26, 12.55], [-6.36, 6.38, 13.78], [-6.36, 2.13, 13.78], [-8.48, 2.13, 15.0], [-8.48, 6.38, 15.0], [-6.36, 0.0, 16.23], [-6.36, 4.26, 16.23], [-4.24, 6.38, 17.45], [-4.24, 2.13, 17.45], [-6.36, 2.13, 18.68], [-6.36, 6.38, 18.68], [-8.48, 0.0, 19.9], [-8.48, 4.26, 19.9], [-6.36, 6.38, 21.13], [-6.36, 2.13, 21.13], [-8.48, 2.13, 22.35], [-8.48, 6.38, 22.35], [-6.35, 8.5, 23.53], [-6.35, 4.28, 23.53], [-4.22, 6.44, 24.78], [-4.18, 2.11, 24.78], [-6.35, 2.13, 25.76], [-6.36, 6.42, 25.96], [-8.43, 8.41, 27.2], [-8.5, 4.42, 27.12], [-6.3, 2.37, 28.05], [-8.49, 2.23, 28.98], [-2.12, 6.38, 6.84], [-4.24, 6.38, 7.67], [-2.12, 0.02, 8.94], [-2.12, 4.23, 8.94], [-0.0, 6.38, 10.11], [-12.72, 2.13, 10.07], [-2.12, 2.13, 11.34], [-2.12, 6.38, 11.32], [-4.24, 0.0, 12.55], [-4.24, 4.26, 12.55], [-2.12, 6.38, 13.78], [-2.12, 2.13, 13.78], [-4.24, 2.13, 15.0], [-4.24, 6.38, 15.0], [-2.12, 0.0, 16.23], [-2.12, 4.26, 16.23], [-0.0, 6.38, 17.45], [-0.0, 2.13, 17.45], [-2.12, 2.13, 18.68], [-2.12, 6.38, 18.68], [-4.24, 0.0, 19.9], [-4.24, 4.26, 19.9], [-2.12, 6.38, 21.13], [-2.12, 2.13, 21.13], [-4.24, 2.13, 22.35], [-4.24, 6.38, 22.35], [-2.1, 8.51, 23.6], [-2.1, 4.25, 23.59], [-0.01, 6.38, 24.83], [-0.02, 2.12, 24.85], [-2.11, 2.05, 26.1], [-2.13, 6.39, 26.07], [-4.32, 8.48, 27.41], [-4.22, 4.38, 27.07], [-2.09, 1.92, 28.58], [-4.37, 3.39, 29.86], [-10.6, 6.38, 6.84], [-0.0, 6.38, 7.67], [-10.6, 0.02, 8.94], [-10.6, 4.23, 8.94], [-8.49, 6.38, 10.11], [-8.48, 2.13, 10.07], [-10.6, 2.13, 11.34], [-10.61, 6.38, 11.32], [-12.73, 0.0, 12.55], [-12.73, 4.26, 12.55], [-10.6, 6.38, 13.78], [-10.6, 2.13, 13.78], [-12.73, 2.13, 15.0], [-12.73, 6.38, 15.0], [-10.6, 0.0, 16.23], [-10.6, 4.26, 16.23], [-8.48, 6.38, 17.45], [-8.48, 2.13, 17.45], [-10.6, 2.13, 18.68], [-10.6, 6.38, 18.68], [-12.73, 0.0, 19.9], [-12.73, 4.26, 19.9], [-10.6, 6.38, 21.13], [-10.6, 2.13, 21.13], [-12.73, 2.13, 22.35], [-12.73, 6.38, 22.35], [-10.63, 8.5, 23.57], [-10.63, 4.26, 23.57], [-8.49, 6.41, 24.76], [-8.51, 2.12, 24.76], [-10.62, 2.06, 25.95], [-10.62, 6.38, 26.01], [-0.02, 8.19, 27.52], [-0.02, 4.25, 27.4], [-10.72, 1.87, 28.32], [-10.61, 3.72, 29.81], [-10.67, 4.86, 41.16], [-11.74, 7.43, 41.02], [-10.69, 1.44, 40.47], [-12.68, 3.2, 39.3], [-11.68, 5.8, 38.85], [-12.67, 8.41, 38.53], [-10.7, 1.57, 37.22], [-11.69, 4.17, 36.86], [-1.16, 2.51, 36.46], [-12.67, 8.45, 35.19], [-11.7, 2.53, 34.82], [-12.67, 5.14, 34.45], [-1.17, 2.55, 33.06], [-11.7, 0.91, 32.75], [-10.69, 3.53, 32.5], [-12.64, 5.24, 31.13], [-11.71, 7.77, 30.71], [-12.64, 1.91, 30.36], [-4.31, 4.86, 41.16], [-5.37, 7.43, 41.02], [-4.33, 1.44, 40.47], [-6.31, 3.2, 39.3], [-5.32, 5.8, 38.85], [-6.31, 8.41, 38.53], [-4.34, 1.57, 37.22], [-5.33, 4.17, 36.86], [-7.52, 2.51, 36.46], [-6.3, 8.45, 35.21], [-5.31, 2.53, 34.82], [-6.29, 5.14, 34.44], [-7.53, 2.55, 33.2], [-5.29, 0.89, 32.82], [-4.3, 3.49, 32.46], [-6.26, 5.22, 31.1], [-5.27, 7.72, 30.61], [-6.38, 1.72, 30.52], [-1.13, 0.6, 41.16], [-2.19, 3.17, 41.02], [-1.15, 5.7, 40.47], [-3.13, 7.45, 39.3], [-2.14, 1.54, 38.85], [-3.13, 4.16, 38.53], [-1.16, 5.83, 37.22], [-2.15, 8.42, 36.86], [-4.34, 6.76, 36.46], [-3.11, 4.2, 35.2], [-2.13, 6.8, 34.8], [-3.11, 0.89, 34.44], [-4.33, 6.8, 33.12], [-2.12, 5.18, 32.78], [-1.18, 7.78, 32.37], [-3.16, 0.96, 31.01], [-2.07, 3.62, 30.62], [-3.13, 6.12, 30.44], [-7.49, 0.6, 41.16], [-8.56, 3.17, 41.02], [-7.51, 5.7, 40.47], [-9.49, 7.45, 39.3], [-8.5, 1.54, 38.85], [-9.49, 4.16, 38.53], [-7.52, 5.83, 37.22], [-8.51, 8.42, 36.86], [-10.71, 6.76, 36.46], [-9.48, 4.2, 35.22], [-8.49, 6.8, 34.81], [-9.51, 0.88, 34.45], [-10.7, 6.82, 33.15], [-8.48, 5.18, 32.8], [-7.51, 7.76, 32.37], [-9.55, 0.98, 31.09], [-8.46, 3.6, 30.84], [-9.56, 6.14, 30.48]], "relaxed_positions_A": [[-6.36, 6.38, 6.84], [-8.48, 6.38, 7.67], [-6.36, 0.02, 8.94], [-6.36, 4.23, 8.94], [-4.24, 6.38, 10.11], [-4.24, 2.13, 10.07], [-6.36, 2.13, 11.34], [-6.36, 6.38, 11.32], [-8.48, 0.0, 12.55], [-8.48, 4.26, 12.55], [-6.36, 6.38, 13.78], [-6.36, 2.13, 13.78], [-8.48, 2.13, 15.0], [-8.48, 6.38, 15.0], [-6.36, 0.0, 16.23], [-6.36, 4.26, 16.23], [-4.24, 6.38, 17.45], [-4.24, 2.13, 17.45], [-6.36, 2.13, 18.68], [-6.36, 6.38, 18.68], [-8.48, 0.0, 19.9], [-8.48, 4.26, 19.9], [-6.36, 6.38, 21.13], [-6.36, 2.13, 21.13], [-8.48, 2.13, 22.35], [-8.48, 6.38, 22.35], [-6.35, 8.48, 23.54], [-6.36, 4.27, 23.54], [-4.23, 6.4, 24.79], [-4.18, 2.09, 24.77], [-6.35, 2.1, 25.72], [-6.36, 6.37, 25.97], [-8.43, 8.37, 27.2], [-8.5, 4.35, 27.17], [-6.35, 2.19, 27.99], [-8.49, 2.13, 29.03], [-2.12, 6.38, 6.84], [-4.24, 6.38, 7.67], [-2.12, 0.02, 8.94], [-2.12, 4.23, 8.94], [-0.0, 6.38, 10.11], [-12.72, 2.13, 10.07], [-2.12, 2.13, 11.34], [-2.12, 6.38, 11.32], [-4.24, 0.0, 12.55], [-4.24, 4.26, 12.55], [-2.12, 6.38, 13.78], [-2.12, 2.13, 13.78], [-4.24, 2.13, 15.0], [-4.24, 6.38, 15.0], [-2.12, 0.0, 16.23], [-2.12, 4.26, 16.23], [0.0, 6.38, 17.45], [0.0, 2.13, 17.45], [-2.12, 2.13, 18.68], [-2.12, 6.38, 18.68], [-4.24, 0.0, 19.9], [-4.24, 4.26, 19.9], [-2.12, 6.38, 21.13], [-2.12, 2.13, 21.13], [-4.24, 2.13, 22.35], [-4.24, 6.38, 22.35], [-2.1, 8.49, 23.61], [-2.11, 4.25, 23.6], [-0.01, 6.37, 24.84], [-0.02, 2.1, 24.85], [-2.11, 2.03, 26.1], [-2.14, 6.36, 26.08], [-4.32, 8.43, 27.42], [-4.24, 4.29, 27.14], [-2.06, 1.88, 28.59], [-4.32, 3.64, 29.97], [-10.6, 6.38, 6.84], [-0.0, 6.38, 7.67], [-10.6, 0.02, 8.94], [-10.6, 4.23, 8.94], [-8.49, 6.38, 10.11], [-8.48, 2.13, 10.07], [-10.6, 2.13, 11.34], [-10.61, 6.38, 11.32], [-12.73, 0.0, 12.55], [-12.73, 4.26, 12.55], [-10.6, 6.38, 13.78], [-10.6, 2.13, 13.78], [-12.73, 2.13, 15.0], [-12.73, 6.38, 15.0], [-10.6, 0.0, 16.23], [-10.6, 4.26, 16.23], [-8.48, 6.38, 17.45], [-8.48, 2.13, 17.45], [-10.6, 2.13, 18.68], [-10.6, 6.38, 18.68], [-12.73, 0.0, 19.9], [-12.73, 4.26, 19.9], [-10.6, 6.38, 21.13], [-10.6, 2.13, 21.13], [-12.73, 2.13, 22.35], [-12.73, 6.38, 22.35], [-10.63, 8.49, 23.58], [-10.62, 4.24, 23.59], [-8.49, 6.37, 24.76], [-8.51, 2.11, 24.74], [-10.62, 2.05, 25.96], [-10.6, 6.36, 26.02], [0.01, 8.2, 27.53], [-0.02, 4.22, 27.37], [-10.71, 1.89, 28.34], [-10.63, 3.76, 29.84], [-10.69, 4.92, 41.19], [-11.75, 7.48, 41.05], [-10.71, 1.5, 40.5], [-12.69, 3.25, 39.33], [-11.7, 5.85, 38.88], [-12.69, 8.47, 38.56], [-10.72, 1.63, 37.25], [-11.71, 4.22, 36.89], [-1.18, 2.56, 36.49], [-12.69, 8.51, 35.21], [-11.71, 2.58, 34.84], [-12.68, 5.2, 34.47], [-1.18, 2.61, 33.1], [-11.72, 0.96, 32.8], [-10.69, 3.59, 32.5], [-12.66, 5.27, 31.19], [-11.75, 7.8, 30.73], [-12.61, 1.97, 30.37], [-4.33, 4.92, 41.19], [-5.39, 7.48, 41.05], [-4.35, 1.5, 40.5], [-6.33, 3.25, 39.33], [-5.34, 5.85, 38.88], [-6.33, 8.47, 38.56], [-4.35, 1.63, 37.25], [-5.34, 4.22, 36.89], [-7.54, 2.56, 36.49], [-6.32, 8.5, 35.21], [-5.33, 2.57, 34.85], [-6.31, 5.19, 34.46], [-7.53, 2.6, 33.19], [-5.29, 0.94, 32.82], [-4.3, 3.55, 32.5], [-6.27, 5.27, 31.17], [-5.28, 7.78, 30.68], [-6.29, 1.87, 30.5], [-1.15, 0.66, 41.19], [-2.21, 3.23, 41.05], [-1.16, 5.75, 40.5], [-3.15, 7.51, 39.33], [-2.16, 1.6, 38.88], [-3.14, 4.21, 38.56], [-1.17, 5.88, 37.25], [-2.16, 8.48, 36.89], [-4.36, 6.82, 36.49], [-3.13, 4.25, 35.23], [-2.15, 6.85, 34.84], [-3.12, 0.94, 34.47], [-4.33, 6.85, 33.17], [-2.13, 5.24, 32.81], [-1.2, 7.83, 32.43], [-3.15, 1.04, 31.05], [-2.05, 3.67, 30.63], [-3.07, 6.23, 30.48], [-7.51, 0.66, 41.19], [-8.57, 3.23, 41.05], [-7.53, 5.75, 40.5], [-9.51, 7.51, 39.33], [-8.52, 1.6, 38.88], [-9.51, 4.21, 38.56], [-7.54, 5.88, 37.25], [-8.52, 8.48, 36.89], [-10.72, 6.82, 36.49], [-9.5, 4.25, 35.23], [-8.5, 6.85, 34.83], [-9.51, 0.94, 34.46], [-10.71, 6.86, 33.17], [-8.5, 5.23, 32.81], [-7.53, 7.83, 32.38], [-9.59, 1.03, 31.15], [-8.45, 3.67, 30.81], [-9.57, 6.21, 30.5]], "largest_force_eV_per_A": 0.033}, "notes_on_the_results": {"warnings": ["The Fermi level has reached r²SCAN's own valence band, whose carriers hold it back, so the barriers are less sure. The edges are read just behind the relaxed atoms.", "A negative barrier's size isn't reliable, since the edges were corrected after the charge had settled, and the k-mesh misses the band's extremum. It means that there is little or no barrier, and that the other is about the gap.", "The joined cell has rearranged, moving an atom of Cu in SrCuAs by 2.7 Å, and another search could end elsewhere.", "The crystals have begun to react or mix, and the values include that. These atoms have lost at least half of their shortest bonds to their own crystal, and are bonded to the other: 1 As of SrCuAs (from Cu to Hf) and 2 Cu of SrCuAs (from As to Si)."]}, "run_times": ["structure search with the learned potential PET-MAD and D3 (180 atoms): 364 s on 16 vCPUs (AMD EPYC).", "r²SCAN+rVV10 potentials and edges of a bulk crystal in our DFT code (6 atoms): 8 s on 16 vCPUs (AMD EPYC).", "HSE06 band edges of a bulk crystal in our DFT code (6 atoms): 10 s on 16 vCPUs (AMD EPYC).", "r²SCAN+rVV10 relaxation of a slab in our DFT code, 3 runs (72 to 180 atoms): 188 to 872 s each on 16 vCPUs (Intel Xeon).", "r²SCAN+rVV10 single point of a slab in our DFT code (180 atoms): 431 s on 60 vCPUs (AMD EPYC).", "r²SCAN+rVV10 single point of a slab in our DFT code, 2 runs (72 to 108 atoms): 186 to 393 s each on 16 vCPUs (Intel Xeon)."]}